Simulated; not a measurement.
{"formula": "KNbO(SeO3)2", "space_group": "Cmc2_1", "property": "orbital make-up of the electronic states", "method": {"name": "r²SCAN+rVV10, with Löwdin's projections of the states", "program": "our DFT code", "known_error": "In our tests on 61 crystals, our DFT code and VASP agreed within 0.05 eV on a centre and 1 point on a share nine times in ten, but another choice of orbitals often changes a share by 10 to 60% of itself, and typically moves a centre by 0.1 eV, or by 0.3 for an early metal's d and 0.7 for a metal's p."}, "notes": ["Our DFT code projects the states on free atoms' orbitals, made orthogonal by Löwdin's method, and our own script averages over energy, so counts and shares are approximate.", "A shell's centre is the mean energy of the middle 80% of its filled states, over all its element's atoms, and its marks are the means around their 10% and 90% points. Its count includes its share of the bonds, so a formally empty shell has one too.", "What a shell has below the lowest energy that is counted, as in the 2s bands of N, O and F, is left out, so its count can be short.", "Energies are from the valence-band top, and states are counted down to −12 eV, or −17 for K 3p. A shell may have gaps between its marks, so its centre is a mean and needn't be a level. Weight in a distant band can pull a mark far out, and the centre too.", "The shares of the highest filled and the lowest empty state are means over any states that are degenerate with them. Those within 0.3 eV can differ, since a flatter band nearby can outweigh that state.", "The rest of the states lies in shells that aren't named, such as most elements' outer s, or in no orbital, as between the atoms. Most metals' empty p shells aren't projected on, so their neighbours' counts and shares take in part of that weight.", "These states are calculated without spin–orbit coupling, which would split Se 4p.", "The remaining notes are on the crystal's structure and ground state.", "In a wide-gap oxide of Ti, V, Nb, Ta, Mo or W, the gap in r²SCAN+rVV10 is typically 0 to 15% below the measured edge of absorption, by our tests."], "structure": {"cell": {"a": 10.806, "b": 8.086, "c": 7.403}, "sites": [["K", "4a", 0, 0.0443, 0], ["Nb", "4a", 0, 0.484, 0.4443], ["Se", "8b", 0.2148, 0.257, 0.7208], ["O", "4a", 0, 0.4145, 0.211], ["O", "8b", 0.1287, 0.3295, 0.5354], ["O", "8b", 0.1291, 0.3419, 0.8997], ["O", "8b", 0.1664, 0.0648, 0.7305]], "relaxed_in": "r²SCAN+rVV10", "starting_structure": "a guess, made by putting other elements into another crystal's structure, and relaxing or resizing it with learned potentials"}, "values": {"filled_shells": {"K 3p": {"electrons_per_atom": 6.0, "centre_eV": -10.94, "lower_mark_eV": -11.2, "upper_mark_eV": -10.5}, "Nb 4d": {"electrons_per_atom": 2.6, "centre_eV": -3.88, "lower_mark_eV": -6.8, "upper_mark_eV": -1.8}, "Se 4p": {"electrons_per_atom": 2.1, "centre_eV": -4.61, "lower_mark_eV": -6.8, "upper_mark_eV": -1.1}, "O 2p": {"electrons_per_atom": 4.9, "centre_eV": -2.48, "lower_mark_eV": -6.0, "upper_mark_eV": -0.6}}, "shares_within_0.3_eV_of_the_valence_band_top_percent": {"O 2p": 78, "Se 4p": 9, "Nb 4d": 1, "the rest": 12}, "shares_within_0.3_eV_of_the_conduction_band_bottom_percent": {"Nb 4d": 68, "O 2p": 19, "Se 4p": 7, "the rest": 6}, "shares_of_the_highest_filled_state_percent": {"O 2p": 81, "Se 4p": 6, "Nb 4d": 1, "the rest": 12}, "shares_of_the_lowest_empty_state_percent": {"Nb 4d": 71, "O 2p": 17, "Se 4p": 7, "the rest": 6}}, "ground_state": {"method": "r²SCAN+rVV10", "program": "our DFT code", "energy_above_hull_meV_per_atom": 0, "magnetic_order": "none"}, "notes_on_the_results": {"notes": ["The highest energy at which K 3p holds most of the states is −10.70 eV, with no empty range between that and the next filled states."]}, "run_times": {"this_property": ["Our DFT code, r²SCAN+rVV10 single point with density of states (22 atoms, 4×4×4 k-mesh, 648-point k-mesh for the density of states): 90 s on 16 vCPUs (Intel Xeon)."]}}